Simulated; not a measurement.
{"material": "F-43m SiC(110) on Cc Ga₂Se₃(010)", "family": "junctions of semiconductors and insulators", "design": {"substrate": "Ga2Se3", "film": "SiC", "fit": 1}, "method": "One abrupt interface between two stoichiometric slabs in vacuum, at 0 K, with the film strained to the substrate. Indices are on the axes of each space group's standard setting. Each crystal was relaxed beforehand in r²SCAN+rVV10 in VASP. The learned potential PET-MAD ranked its faces and endings, and with D3 chose the arrangement, and but for magnetic metals and some other magnets set the film's thinning and inner displacements and each slab's far face, which DFT holds as they are. r²SCAN+rVV10 in our DFT code (PAW, 480 eV, dipole correction) relaxed up to 6 Å on each side of the interface, and the same atoms of each slab alone, for up to three pairs of endings. The values are those of the pair with the highest work of separation less the cost of its two cuts, which is the potential's less what the bare slabs gain in DFT. Band edges are those of the unstrained bulk crystals in HSE06, plus any spin–orbit shift from r²SCAN in VASP, lined up by the atoms' potentials in each slab's middle, and followed to the interface along any field there.", "check_against_measurements": {"summary": "The valence offsets were compared with published measurements on 103 pairs, whatever face was measured, and the conduction offsets on 40, many of them derived from measured gaps. They were 0.91 and 0.93 eV off (root mean square). Half of the valence offsets were within 0.38 eV, but 19 missed by over 1 eV, and the worst by 3.9 eV. Sorted afterwards, those with a face that is said to be made neutral by a partly filled plane, or with a warning of a field, did no better than predicting no change, and those with a gap of over 6 eV were about 1.2 eV off. The work and the dipole are unchecked. About a fifth of the library was added after this comparison: most of its magnets, ordered alloys and semimetals, every crystal of over 24 atoms, and those with Pr, Nd or a noble gas.", "properties": {"valence offset": {"bar": "missed, with a mean error in a change of 0.92 eV, against a bar of 0.35 and 1.76 for predicting no change", "least_change_taken_as_resolved": "0.95 eV"}, "conduction offset": {"bar": "missed, with a mean error in a change of 0.70 eV, against a bar of 0.35 and 1.42 for predicting no change", "least_change_taken_as_resolved": "0.95 eV"}}}, "known_limit": "Our DFT code often warns that a k-mesh, which is shifted off Γ, lacks the crystal's symmetry. For 107 bulk crystals with that warning, the HSE06 gaps were within 0.1 eV of VASP's. Its effect on the slabs is untested.", "warnings": ["Nothing tests how far the two crystals would react in time, or whether this interface could be grown. Other faces, endings or oxygen contents can give very different values."], "caution": "Some of these results are doubtful; see the notes after them.", "substrate": {"formula": "Ga2Se3", "space_group": "Cc", "lattice_lengths_A": [6.68, 11.665, 6.658], "face": "(010)", "cells_in_the_ending": 1, "outer_planes_before_relaxing": "GaSe₂, Ga₂Se₂ at 2.0 Å", "on_the_relaxed_bare_face": "each element's outermost atom lies at a depth of 0.0 Å for Se and 0.6 Å for Ga", "hse06_gap_eV": 2.06, "r2scan_rvv10_gap_without_spin_orbit_coupling_eV": 1.6, "spin_orbit_coupling_included": true, "bare_ionisation_energy_eV": 5.8, "bare_electron_affinity_eV": 3.75}, "film": {"formula": "SiC", "space_group": "F-43m", "lattice_lengths_A": [4.35, 4.35, 4.35], "face": "(110)", "cells_in_the_ending": 1, "outer_planes_before_relaxing": "SiC, SiC at 1.5 Å", "on_the_relaxed_bare_face": "each element's outermost atom lies at a depth of 0.0 Å for C and 0.2 Å for Si", "note": "The lattice lengths are the unstrained crystal's, and the bare levels the strained film's.", "hse06_gap_eV": 2.22, "r2scan_rvv10_gap_without_spin_orbit_coupling_eV": 1.68, "spin_orbit_coupling_included": false, "bare_ionisation_energy_eV": 6.89, "bare_electron_affinity_eV": 4.67}, "fit": "6 cells of SiC(110) on 2 of Ga₂Se₃(010), with [1-1-1] along [101], in 84.2 Å² and 224 atoms; the film is strained by +3.2% and +1.7% in the plane and −0.5% along its normal", "values": {"valence_offset_eV": -0.32, "conduction_offset_eV": -0.15, "work_of_separation_J_per_m2": 1.26, "shortest_distance_across_A": 1.98, "interface_dipole_eV": 0.77, "alignment": "staggered (type II), with the lower conduction edge in SiC and the higher valence edge in Ga₂Se₃"}, "standard_errors": {}, "definitions": {"valence_offset_eV": "The film's valence edge less the substrate's.", "conduction_offset_eV": "The film's conduction edge less the substrate's.", "work_of_separation_J_per_m2": "The energy to part the interface into two relaxed slabs, with the film still strained.", "shortest_distance_across_A": "The shortest distance between an atom of the substrate and one of the film.", "interface_dipole_eV": "How far joining raises the film's levels against the substrate's, from where a common vacuum level puts them."}, "search": ["the learned potential PET-MAD, with D3's dispersion, relaxed 32 placings, and has a work of separation of 1.22 J/m² for this one", "Ga₂Se₃ ends, before relaxing and in one cell of its face, in GaSe₂, Ga₂Se₂ at 2.0 Å", "SiC ends, before relaxing and in one cell of its face, in SiC, SiC at 1.5 Å"], "other_endings": [], "bonding": "shortest distance across 1.98 Å (C–Ga, the film's atom first); contacts within 1.17 times their covalent radii and 0.7 Å of both atoms' shortest: C–Ga 2.4 per nm² at 1.98–2.15 Å, C–Se 1.2 per nm² at 2.00 Å, Si–Se 3.6 per nm² at 2.33–2.62 Å, Si–Ga 1.2 per nm² at 2.43 Å", "structure": {"cell_A": [[4.516, 6.327, 0.0], [-8.8, 6.327, 0.0], [0.0, 0.0, 53.76]], "symbols": "Se Se Ga Se Ga Ga Se Ga Se Se Se Se Ga Se Ga Ga Se Ga Se Se Se Se Ga Se Ga Ga Se Ga Se Se Se Se Ga Se Ga Ga Se Ga Se Se Se Se Ga Se Ga Ga Se Ga Se Se Se Se Ga Se Ga Ga Se Ga Se Se Se Se Ga Se Ga Ga Se Ga Se Se Se Se Ga Se Ga Ga Se Ga Se Se Si C Si C Si C Si C Si C Si C Si C Si C Si C Si C Si C Si C Si C Si C Si C Si C Si C Si C Si C Si C Si C Si C Si C Si C Si C Si C Si C Si C Si C Si C Si C Si C Si C Si C Si C Si C Si C Si C Si C Si C Si C Si C Si C Si C Si C Si C Si C Si C Si C Si C Si C Si C Si C Si C Si C Si C Si C Si C Si C Si C Si C Si C Si C Si C Si C Si C Si C Si C Si C Si C Si C Si C", "substrate_atoms": 80, "positions_from_the_learned_potential_A": [[2.2, 5.34, 6.73], [0.12, 2.29, 6.88], [-2.51, 6.4, 7.34], [-5.51, 8.56, 8.72], [-3.2, 9.31, 8.82], [1.28, 6.08, 8.8], [-1.08, 5.41, 9.0], [-6.53, 9.49, 10.74], [2.35, 5.49, 10.82], [0.04, 2.11, 10.83], [-5.43, 8.44, 12.68], [-0.95, 5.5, 12.7], [-3.22, 9.49, 12.74], [2.21, 5.43, 14.56], [-4.25, 12.46, 14.63], [-6.5, 9.3, 14.71], [-0.05, 2.26, 14.78], [-5.48, 6.33, 16.6], [-5.35, 8.66, 16.64], [-1.03, 5.27, 16.66], [2.29, 5.27, 18.51], [0.12, 2.33, 18.53], [-2.15, 6.33, 18.57], [-5.52, 8.59, 20.39], [-3.18, 9.3, 20.47], [1.22, 6.13, 20.54], [-1.12, 5.43, 20.61], [2.25, 3.17, 22.43], [2.38, 5.5, 22.48], [0.04, 2.11, 22.5], [-5.5, 8.53, 24.43], [-0.77, 5.54, 24.33], [-3.29, 9.5, 24.33], [2.35, 5.54, 26.55], [-4.1, 12.49, 26.44], [-6.48, 9.39, 26.55], [0.01, 2.28, 26.39], [-4.2, 6.09, 28.88], [-4.95, 8.51, 28.25], [-0.68, 4.97, 28.18], [-4.46, 5.34, 6.73], [-2.03, 8.62, 6.88], [4.15, 6.4, 7.34], [1.15, 8.56, 8.72], [-1.06, 2.98, 8.82], [-5.38, 6.08, 8.8], [-3.23, 11.74, 9.0], [-4.39, 3.16, 10.74], [-4.31, 5.49, 10.82], [-2.1, 8.44, 10.83], [1.22, 8.44, 12.68], [-7.61, 5.5, 12.7], [-1.08, 3.17, 12.74], [-4.45, 5.43, 14.56], [-2.1, 6.13, 14.63], [0.15, 9.3, 14.71], [-2.19, 8.59, 14.78], [1.18, 6.33, 16.6], [-3.21, 2.33, 16.64], [-3.18, 11.6, 16.66], [-4.36, 5.27, 18.51], [-2.02, 8.66, 18.53], [4.51, 6.33, 18.57], [1.14, 8.59, 20.39], [-1.03, 2.97, 20.47], [-5.43, 6.13, 20.54], [-3.26, 11.75, 20.61], [0.11, 9.49, 22.43], [-4.28, 5.5, 22.48], [-2.11, 8.44, 22.5], [1.27, 8.5, 24.42], [-7.4, 5.47, 24.57], [-1.01, 3.23, 24.37], [-4.24, 5.54, 26.44], [-1.9, 6.1, 26.28], [-0.02, 9.49, 26.23], [-2.25, 8.57, 26.29], [1.13, 6.48, 28.53], [0.19, 8.67, 28.47], [-8.52, 6.41, 28.98], [-3.89, 9.93, 46.82], [-4.71, 8.36, 47.03], [-5.9, 8.35, 45.61], [-2.51, 9.94, 45.58], [-3.66, 9.93, 44.01], [-4.78, 8.35, 44.03], [-5.9, 8.35, 42.5], [-2.54, 9.94, 42.5], [-3.66, 9.93, 40.97], [-4.78, 8.36, 40.97], [-5.9, 8.35, 39.44], [-2.54, 9.94, 39.44], [-3.66, 9.93, 37.91], [-4.78, 8.36, 37.91], [-5.9, 8.35, 36.38], [-2.54, 9.94, 36.38], [-3.65, 9.93, 34.85], [-4.78, 8.36, 34.84], [-5.89, 8.37, 33.31], [-2.54, 9.93, 33.32], [-3.62, 9.92, 31.73], [-4.79, 8.35, 31.73], [-6.07, 8.43, 30.27], [-2.44, 9.96, 30.32], [0.51, 6.77, 46.82], [-0.31, 5.19, 47.03], [-1.5, 5.19, 45.61], [1.89, 6.77, 45.58], [0.74, 6.77, 44.01], [-0.38, 5.19, 44.03], [-1.5, 5.19, 42.5], [1.86, 6.77, 42.5], [0.74, 6.77, 40.97], [-0.38, 5.19, 40.97], [-1.5, 5.19, 39.44], [1.86, 6.77, 39.44], [0.74, 6.77, 37.91], [-0.38, 5.19, 37.91], [-1.5, 5.19, 36.38], [1.86, 6.77, 36.38], [0.73, 6.77, 34.85], [-0.38, 5.19, 34.84], [-1.52, 5.19, 33.32], [1.86, 6.78, 33.32], [0.71, 6.76, 31.79], [-0.38, 5.21, 31.76], [-1.62, 5.17, 30.33], [1.93, 6.73, 30.33], [-8.36, 6.77, 46.82], [-4.67, 11.52, 47.03], [2.94, 5.19, 45.61], [-6.98, 6.77, 45.58], [-8.14, 6.77, 44.01], [-4.74, 11.52, 44.03], [2.94, 5.19, 42.5], [-7.01, 6.77, 42.5], [-8.14, 6.77, 40.97], [-4.74, 11.52, 40.97], [2.94, 5.19, 39.44], [-7.02, 6.77, 39.44], [-8.14, 6.77, 37.91], [-4.74, 11.52, 37.91], [2.94, 5.19, 36.38], [-7.02, 6.77, 36.38], [-8.13, 6.77, 34.87], [-4.73, 11.52, 34.87], [2.94, 5.18, 33.36], [-6.99, 6.78, 33.35], [-8.13, 6.76, 31.88], [-4.68, 11.51, 31.87], [2.93, 5.17, 30.46], [-7.06, 6.75, 30.34], [-3.96, 3.61, 46.82], [-0.27, 8.36, 47.03], [-1.46, 8.35, 45.61], [-2.58, 3.61, 45.58], [-3.74, 3.6, 44.01], [-0.34, 8.35, 44.03], [-1.46, 8.35, 42.5], [-2.61, 3.61, 42.5], [-3.74, 3.61, 40.97], [-0.34, 8.36, 40.97], [-1.46, 8.35, 39.44], [-2.62, 3.61, 39.44], [-3.74, 3.61, 37.91], [-0.34, 8.36, 37.91], [-1.46, 8.35, 36.38], [-2.62, 3.61, 36.38], [-3.75, 3.6, 34.86], [-0.34, 8.35, 34.84], [-1.47, 8.35, 33.31], [-2.63, 3.6, 33.34], [-3.76, 3.59, 31.78], [-0.35, 8.32, 31.73], [-1.61, 8.37, 30.25], [-2.49, 3.59, 30.45], [0.47, 3.61, 46.82], [-0.35, 2.03, 47.03], [-1.54, 2.02, 45.61], [1.85, 3.61, 45.58], [0.7, 3.6, 44.01], [-0.42, 2.03, 44.03], [-1.53, 2.02, 42.5], [1.83, 3.61, 42.5], [0.7, 3.61, 40.97], [-0.42, 2.03, 40.97], [-1.54, 2.03, 39.44], [1.82, 3.61, 39.44], [0.7, 3.61, 37.91], [-0.42, 2.03, 37.91], [-1.54, 2.03, 36.38], [1.82, 3.61, 36.38], [0.7, 3.61, 34.85], [-0.41, 2.03, 34.86], [-1.54, 2.04, 33.35], [1.82, 3.62, 33.33], [0.73, 3.65, 31.75], [-0.36, 2.03, 31.81], [-1.66, 2.02, 30.51], [1.88, 3.7, 30.33], [-3.93, 6.77, 46.82], [-4.75, 5.19, 47.03], [-5.94, 5.19, 45.61], [-2.55, 6.77, 45.58], [-3.7, 6.77, 44.01], [-4.82, 5.19, 44.03], [-5.93, 5.19, 42.5], [-2.57, 6.77, 42.5], [-3.7, 6.77, 40.97], [-4.82, 5.19, 40.97], [-5.94, 5.19, 39.44], [-2.58, 6.77, 39.44], [-3.7, 6.77, 37.91], [-4.82, 5.19, 37.91], [-5.94, 5.19, 36.38], [-2.58, 6.77, 36.38], [-3.7, 6.77, 34.85], [-4.82, 5.19, 34.86], [-5.93, 5.17, 33.34], [-2.59, 6.78, 33.31], [-3.72, 6.77, 31.78], [-4.8, 5.2, 31.82], [-5.95, 5.17, 30.3], [-2.64, 6.73, 30.2]], "relaxed_positions_A": [[2.2, 5.34, 6.73], [0.12, 2.29, 6.88], [-2.51, 6.4, 7.34], [-5.51, 8.56, 8.72], [-3.2, 9.31, 8.82], [1.28, 6.08, 8.8], [-1.08, 5.41, 9.0], [-6.53, 9.49, 10.74], [2.35, 5.49, 10.82], [0.04, 2.11, 10.83], [-5.43, 8.44, 12.68], [-0.95, 5.5, 12.7], [-3.22, 9.49, 12.74], [2.21, 5.43, 14.56], [-4.25, 12.46, 14.63], [-6.5, 9.3, 14.71], [-0.05, 2.26, 14.78], [-5.48, 6.33, 16.6], [-5.35, 8.66, 16.64], [-1.03, 5.27, 16.66], [2.29, 5.27, 18.51], [0.12, 2.33, 18.53], [-2.15, 6.33, 18.57], [-5.52, 8.59, 20.39], [-3.18, 9.3, 20.47], [1.22, 6.13, 20.54], [-1.12, 5.43, 20.61], [2.25, 3.17, 22.43], [2.38, 5.5, 22.48], [0.04, 2.11, 22.5], [-5.52, 8.53, 24.43], [-0.74, 5.55, 24.34], [-3.3, 9.49, 24.35], [2.37, 5.54, 26.55], [-4.08, 12.49, 26.47], [-6.48, 9.38, 26.59], [-0.0, 2.28, 26.38], [-4.19, 6.05, 28.88], [-4.92, 8.51, 28.25], [-0.65, 4.96, 28.19], [-4.46, 5.34, 6.73], [-2.03, 8.62, 6.88], [4.15, 6.4, 7.34], [1.15, 8.56, 8.72], [-1.06, 2.98, 8.82], [-5.38, 6.08, 8.8], [-3.23, 11.74, 9.0], [-4.39, 3.16, 10.74], [-4.31, 5.49, 10.82], [-2.1, 8.44, 10.83], [1.22, 8.44, 12.68], [-7.61, 5.5, 12.7], [-1.08, 3.17, 12.74], [-4.45, 5.43, 14.56], [-2.1, 6.13, 14.63], [0.15, 9.3, 14.71], [-2.19, 8.59, 14.78], [1.18, 6.33, 16.6], [-3.21, 2.33, 16.64], [-3.18, 11.6, 16.66], [-4.36, 5.27, 18.51], [-2.02, 8.66, 18.53], [4.51, 6.33, 18.57], [1.14, 8.59, 20.39], [-1.03, 2.97, 20.47], [-5.43, 6.13, 20.54], [-3.26, 11.75, 20.61], [0.11, 9.49, 22.43], [-4.28, 5.5, 22.48], [-2.11, 8.44, 22.5], [1.28, 8.5, 24.38], [-7.4, 5.47, 24.59], [-1.0, 3.25, 24.37], [-4.2, 5.55, 26.41], [-1.85, 6.1, 26.32], [-0.01, 9.48, 26.21], [-2.24, 8.58, 26.28], [1.15, 6.48, 28.54], [0.22, 8.66, 28.42], [-8.53, 6.51, 28.98], [-3.88, 9.92, 46.83], [-4.7, 8.35, 47.04], [-5.89, 8.34, 45.62], [-2.5, 9.93, 45.6], [-3.66, 9.92, 44.02], [-4.78, 8.35, 44.05], [-5.89, 8.34, 42.51], [-2.53, 9.93, 42.51], [-3.65, 9.93, 40.99], [-4.77, 8.35, 40.99], [-5.89, 8.34, 39.46], [-2.53, 9.93, 39.45], [-3.65, 9.93, 37.92], [-4.77, 8.35, 37.92], [-5.89, 8.34, 36.39], [-2.53, 9.93, 36.39], [-3.65, 9.92, 34.85], [-4.77, 8.35, 34.85], [-5.89, 8.35, 33.31], [-2.54, 9.92, 33.33], [-3.61, 9.91, 31.72], [-4.79, 8.33, 31.74], [-6.05, 8.43, 30.28], [-2.48, 9.94, 30.27], [0.52, 6.76, 46.83], [-0.3, 5.19, 47.04], [-1.49, 5.18, 45.62], [1.9, 6.77, 45.6], [0.74, 6.76, 44.02], [-0.38, 5.18, 44.05], [-1.49, 5.18, 42.51], [1.87, 6.77, 42.51], [0.75, 6.76, 40.99], [-0.37, 5.18, 40.99], [-1.49, 5.18, 39.46], [1.87, 6.77, 39.45], [0.75, 6.76, 37.92], [-0.37, 5.18, 37.92], [-1.49, 5.18, 36.39], [1.87, 6.77, 36.39], [0.74, 6.76, 34.86], [-0.38, 5.18, 34.85], [-1.51, 5.18, 33.32], [1.87, 6.77, 33.32], [0.72, 6.76, 31.8], [-0.37, 5.2, 31.78], [-1.61, 5.15, 30.35], [1.94, 6.73, 30.34], [-8.36, 6.76, 46.83], [-4.66, 11.51, 47.04], [2.95, 5.18, 45.62], [-6.98, 6.77, 45.6], [-8.13, 6.76, 44.02], [-4.74, 11.51, 44.05], [2.95, 5.18, 42.51], [-7.01, 6.77, 42.51], [-8.13, 6.76, 40.99], [-4.73, 11.51, 40.99], [2.95, 5.18, 39.46], [-7.01, 6.77, 39.45], [-8.13, 6.76, 37.92], [-4.73, 11.51, 37.92], [2.95, 5.18, 36.39], [-7.01, 6.77, 36.39], [-8.12, 6.76, 34.87], [-4.73, 11.51, 34.88], [2.95, 5.17, 33.36], [-6.98, 6.76, 33.35], [-8.12, 6.75, 31.88], [-4.67, 11.5, 31.86], [2.92, 5.16, 30.48], [-7.06, 6.75, 30.32], [-3.96, 3.6, 46.83], [-0.26, 8.35, 47.04], [-1.45, 8.34, 45.62], [-2.58, 3.6, 45.6], [-3.73, 3.6, 44.02], [-0.34, 8.35, 44.05], [-1.45, 8.34, 42.51], [-2.61, 3.6, 42.51], [-3.73, 3.6, 40.99], [-0.33, 8.35, 40.99], [-1.45, 8.34, 39.46], [-2.61, 3.6, 39.45], [-3.73, 3.6, 37.92], [-0.33, 8.35, 37.92], [-1.45, 8.34, 36.39], [-2.61, 3.6, 36.39], [-3.73, 3.6, 34.87], [-0.34, 8.34, 34.85], [-1.46, 8.34, 33.31], [-2.63, 3.6, 33.34], [-3.75, 3.58, 31.77], [-0.36, 8.31, 31.73], [-1.62, 8.36, 30.25], [-2.51, 3.58, 30.41], [0.48, 3.6, 46.83], [-0.34, 2.02, 47.04], [-1.53, 2.02, 45.62], [1.86, 3.6, 45.6], [0.7, 3.6, 44.02], [-0.41, 2.02, 44.05], [-1.53, 2.02, 42.51], [1.83, 3.6, 42.51], [0.71, 3.6, 40.99], [-0.41, 2.02, 40.99], [-1.53, 2.02, 39.46], [1.83, 3.6, 39.45], [0.71, 3.6, 37.92], [-0.41, 2.02, 37.92], [-1.53, 2.02, 36.39], [1.83, 3.6, 36.39], [0.7, 3.6, 34.86], [-0.41, 2.02, 34.87], [-1.54, 2.03, 33.36], [1.82, 3.61, 33.34], [0.73, 3.64, 31.76], [-0.36, 2.02, 31.82], [-1.65, 2.02, 30.5], [1.88, 3.69, 30.31], [-3.92, 6.76, 46.83], [-4.74, 5.19, 47.04], [-5.93, 5.18, 45.62], [-2.54, 6.77, 45.6], [-3.7, 6.76, 44.02], [-4.81, 5.18, 44.05], [-5.93, 5.18, 42.51], [-2.57, 6.77, 42.51], [-3.69, 6.76, 40.99], [-4.81, 5.18, 40.99], [-5.93, 5.18, 39.46], [-2.57, 6.77, 39.45], [-3.69, 6.76, 37.92], [-4.81, 5.18, 37.92], [-5.93, 5.18, 36.39], [-2.57, 6.77, 36.39], [-3.7, 6.76, 34.86], [-4.81, 5.18, 34.87], [-5.92, 5.16, 33.34], [-2.59, 6.77, 33.32], [-3.72, 6.76, 31.78], [-4.81, 5.18, 31.82], [-5.96, 5.14, 30.28], [-2.64, 6.71, 30.2]], "largest_force_eV_per_A": 0.119}, "notes_on_the_results": {"warnings": ["Alone, the slab of SiC has states deep in its gap, as a face that isn't fully reconstructed does. Its bare levels, the dipole and the work may therefore be far from a real surface's, and so may the line-up where the crystals hardly bond.", "The joined cell has rearranged, moving an atom of Se in Ga₂Se₃ by 1.6 Å, and another search could end elsewhere.", "The crystals have begun to react or mix, and the values include that. These atoms have lost at least half of their shortest bonds to their own crystal, and are bonded to the other: 1 Se of Ga₂Se₃ (from Ga to C)."]}, "run_times": ["structure search with the learned potential PET-MAD and D3 (224 atoms): 550 s on 16 vCPUs (Intel Xeon).", "r²SCAN+rVV10 potentials and edges of a bulk crystal in our DFT code, 2 runs (2 to 10 atoms): 6 to 39 s each on 16 vCPUs (AMD EPYC, Intel Xeon).", "HSE06 band edges of a bulk crystal in our DFT code, 2 runs (2 to 10 atoms): 8 to 19 s each on 16 vCPUs (AMD EPYC, Intel Xeon).", "r²SCAN+rVV10 relaxation of a slab in our DFT code, 3 runs (80 to 224 atoms): 46 to 842 s each on 16 vCPUs (Intel Xeon).", "r²SCAN+rVV10 single point of a slab in our DFT code, 3 runs (80 to 224 atoms): 67 to 354 s each on 16 vCPUs (Intel Xeon)."]}